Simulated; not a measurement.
{"step": "CHCHCH* → C2H2* + CH*", "face": "Pt(111)", "method": "r²SCAN+rVV10 single points in two plane-wave PAW programs, our DFT code and VASP 6.6.1 (at 600 eV, mostly on its GW or hard potentials, with real-space projectors and from a rough start in RPBE), on a saddle and the minima on its two sides, as rev-vdW-DF2 made them from a learned potential's path. They share the slab of 76 atoms, the k-mesh and the smearing. Both values are without spin, so that they can be compared. rev-vdW-DF2 found no moment at the saddle, though r²SCAN may have a lower, magnetic state. The minima needn't be the lowest states of the reactants and products, and a star marks what is adsorbed. This tests the programs, and says nothing of the functional's own error.", "bonded": {"before": "C to 2 Pt (×2); C to 1 Pt", "top": "C to 2 Pt; C to 1 Pt; C to 3 Pt", "after": "C to 2 Pt (×2); C to 3 Pt"}, "top_above_the_minimum_before_it_eV": {"our DFT code": 1.142, "VASP": 1.147, "difference": "0.005 eV, 0.4% of their mean size"}, "top_above_the_minimum_after_it_eV": {"our DFT code": 1.398, "VASP": 1.394, "difference": "0.004 eV, 0.3% of their mean size"}, "run_times": ["r²SCAN+rVV10 single point on a slab in our DFT code, with a search for lower electronic states, 3 runs (82 atoms): 243 to 390 s each on 16 vCPUs (AMD EPYC, Intel Xeon)."]}